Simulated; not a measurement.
{"series": "Adsorption of Hf(NMe2)4 on monoclinic ZrO₂(-111)", "what_changes": "how the surface is ended", "about": "These values are gathered from the members' own records, and the series may have further members that aren't given here. A pair of members is compared in the methods that have both. The methods disagree on it if two put it in opposite orders, each by more than any stated margin, and it's otherwise too close to tell if one is within that margin. Signs are counted likewise. A percentage is null where the mean size is within the margin. Agreement between methods doesn't show that they're right.", "quantities": [{"quantity": "adsorption energy, in eV", "methods_and_checks": ["Plane-wave PAW DFT, with one adsorbate in a periodic slab's cell. A learned potential proposed the poses, r²SCAN+rVV10 relaxed the best, and the other functionals took its lowest structure, which they relaxed again on metals and left as it was elsewhere, so another form may be lower in them. Each value is for the lowest structure found in which the adsorbate stays whole, counted from the clean slab and the free adsorbate, and is negative for binding. A member that reacted in every start, or in effect in its lowest structure, is missing. Reactions weren't searched for and no barrier was calculated, so a member with no remark on a lower product may be only metastable too. Members can also differ in their cell, as each one's coverage shows, and unlike surfaces in their slab's thickness and in how fully they're ended."], "members": [{"member": "bare monoclinic ZrO₂(-111)", "note": "0.8 per nm²; Hf bonded to the surface's O at 2.17 Å; its class is unchecked against measurements", "r²SCAN+rVV10": -3.73, "rev-vdW-DF2": -3.08, "RPBE-D3": -2.98, "HSE06-D3": -3.98, "ωB97M-V": -4.11}, {"member": "fluorinated monoclinic ZrO₂(-111), with 18.0 F per nm²", "note": "0.8 per nm²; N bonded to the surface's Zr at 2.22 Å, with 2 Zr–O and 2 Zr–F bonds of the slab opened; counted from a metastable form of the clean slab; its class is unchecked against measurements", "r²SCAN+rVV10": -2.54, "rev-vdW-DF2": -2.0, "RPBE-D3": -1.87, "HSE06-D3": -2.45, "ωB97M-V": -2.62}, {"member": "hydroxylated monoclinic ZrO₂(-111), with 4.5 bridging OH per nm²", "note": "0.8 per nm²; Hf bonded to the surface's O at 2.16 Å, hydrogen-bonded, with 1 Zr–O bond of the slab opened; its class is unchecked against measurements", "r²SCAN+rVV10": -2.99, "rev-vdW-DF2": -2.35, "RPBE-D3": -2.4, "HSE06-D3": -3.18, "ωB97M-V": -3.26}, {"member": "hydroxylated monoclinic ZrO₂(-111), with 2.3 terminal OH, 2.3 bridging OH and 2.3 H₂O per nm²", "note": "0.8 per nm²; Hf bonded to the surface's O at 2.16 Å, with 1 Hf–N bond much stretched, with 1 Zr–O bond of the slab opened; the search also met a lower product of a reaction, at -3.31 eV in r²SCAN+rVV10; its class is unchecked against measurements; its own record has a doubt", "r²SCAN+rVV10": -1.77, "rev-vdW-DF2": -1.11, "RPBE-D3": -1.12, "HSE06-D3": -1.81, "ωB97M-V": -2.06}], "agreement": {"margin": 0.05, "all methods": {"on_each_member's_sign": {"agree": 4, "disagree": 0}, "on_each_pair's_order": {"agree": 6, "disagree": 0}}, "rev-vdW-DF2 against r²SCAN+rVV10": {"on_each_member's_sign": {"agree": 4, "disagree": 0}, "on_each_pair's_order": {"agree": 6, "disagree": 0}, "mean_difference": 0.623, "mean_absolute_difference_as_percent_of_the_mean_size": 22.6, "mean_absolute_difference_in_changes_between_members_as_percent_of_their_mean_size": 5.8}, "RPBE-D3 against r²SCAN+rVV10": {"on_each_member's_sign": {"agree": 4, "disagree": 0}, "on_each_pair's_order": {"agree": 6, "disagree": 0}, "mean_difference": 0.665, "mean_absolute_difference_as_percent_of_the_mean_size": 24.1, "mean_absolute_difference_in_changes_between_members_as_percent_of_their_mean_size": 7.9}, "HSE06-D3 against r²SCAN+rVV10": {"on_each_member's_sign": {"agree": 4, "disagree": 0}, "on_each_pair's_order": {"agree": 6, "disagree": 0}, "mean_difference": -0.0975, "mean_absolute_difference_as_percent_of_the_mean_size": 5.2, "mean_absolute_difference_in_changes_between_members_as_percent_of_their_mean_size": 18.5}, "ωB97M-V against r²SCAN+rVV10": {"on_each_member's_sign": {"agree": 4, "disagree": 0}, "on_each_pair's_order": {"agree": 6, "disagree": 0}, "mean_difference": -0.255, "mean_absolute_difference_as_percent_of_the_mean_size": 9.2, "mean_absolute_difference_in_changes_between_members_as_percent_of_their_mean_size": 14.5}}}]}